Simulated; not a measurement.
{"material": "Pmc2₁ AlInN₂(010) [wurtzite (10-10)] on P3₁21 Se(10-10)", "family": "junctions of semiconductors and insulators", "design": {"substrate": "Se", "film": "AlInN2", "fit": 1}, "method": "One abrupt interface between two stoichiometric slabs in vacuum, at 0 K, with the film strained to the substrate. Indices are on the axes of each space group's standard setting. Each crystal was relaxed beforehand in r²SCAN+rVV10 in VASP. The learned potential PET-MAD ranked its faces and endings, and with D3 chose the arrangement, and but for magnetic metals and some other magnets set the film's thinning and inner displacements and each slab's far face, which DFT holds as they are. r²SCAN+rVV10 in our DFT code (PAW, 480 eV, dipole correction) relaxed up to 6 Å on each side of the interface, and the same atoms of each slab alone, for up to three pairs of endings. The values are those of the pair with the highest work of separation less the cost of its two cuts, which is the potential's less what the bare slabs gain in DFT. Band edges are those of the unstrained bulk crystals in HSE06, plus any spin–orbit shift from r²SCAN in VASP, lined up by the atoms' potentials in each slab's middle, and followed to the interface along any field there.", "check_against_measurements": {"summary": "The valence offsets were compared with published measurements on 103 pairs, whatever face was measured, and the conduction offsets on 40, many of them derived from measured gaps. They were 0.91 and 0.93 eV off (root mean square). Half of the valence offsets were within 0.38 eV, but 19 missed by over 1 eV, and the worst by 3.9 eV. Sorted afterwards, those with a face that is said to be made neutral by a partly filled plane, or with a warning of a field, did no better than predicting no change, and those with a gap of over 6 eV were about 1.2 eV off. The work and the dipole are unchecked. About a fifth of the library was added after this comparison: most of its magnets, ordered alloys and semimetals, every crystal of over 24 atoms, and those with Pr, Nd or a noble gas.", "properties": {"valence offset": {"bar": "missed, with a mean error in a change of 0.92 eV, against a bar of 0.35 and 1.76 for predicting no change", "least_change_taken_as_resolved": "0.95 eV"}, "conduction offset": {"bar": "missed, with a mean error in a change of 0.70 eV, against a bar of 0.35 and 1.42 for predicting no change", "least_change_taken_as_resolved": "0.95 eV"}}}, "warnings": ["Under this face, AlInN₂'s ordered cell has planes with unlike shares of In and Al, where a random alloy's are alike. So its bare levels and the values belong to this ordering and ending, and needn't be the alloy's.", "AlInN₂ is a small ordered cell, which stands for a crystal whose mixed atoms are usually disordered. Its gap and band edges may differ from a random one's by a few tenths of an eV.", "Nothing tests how far the two crystals would react in time, or whether this interface could be grown. Other faces, endings or oxygen contents can give very different values."], "caution": "Some of these results are doubtful; see the notes after them.", "substrate": {"formula": "Se", "space_group": "P3_121", "lattice_lengths_A": [4.312, 4.312, 5.031], "face": "(10-10)", "cells_in_the_ending": 1, "outer_planes_before_relaxing": "Se, Se at 0.9 Å, Se at 1.7 Å", "hse06_gap_eV": 1.57, "r2scan_rvv10_gap_without_spin_orbit_coupling_eV": 1.09, "spin_orbit_coupling_included": true, "bare_ionisation_energy_eV": 5.42, "bare_electron_affinity_eV": 3.85}, "film": {"formula": "AlInN2", "space_group": "Pmc2_1", "lattice_lengths_A": [3.288, 5.762, 5.368], "face": "(010)", "cells_in_the_ending": 1, "outer_planes_before_relaxing": "InN, AlN at 1.0 Å, AlN at 2.7 Å", "on_the_relaxed_bare_face": "each element's outermost atom lies at a depth of 0.0 Å for N, 0.1 Å for In and 0.8 Å for Al", "note": "The lattice lengths are the unstrained crystal's, and the bare levels the strained film's.", "hse06_gap_eV": 2.51, "r2scan_rvv10_gap_without_spin_orbit_coupling_eV": 1.75, "spin_orbit_coupling_included": true, "bare_ionisation_energy_eV": 5.98, "bare_electron_affinity_eV": 3.46}, "fit": "5 cells of AlInN₂(010) on 4 of Se(10-10), with [201] along [1-210], in 86.8 Å² and 232 atoms; the film is strained by +1.6% and −3.2% in the plane and +0.8% along its normal", "values": {"valence_offset_eV": -0.89, "conduction_offset_eV": 0.05, "work_of_separation_J_per_m2": 0.99, "shortest_distance_across_A": 1.81, "interface_dipole_eV": -0.34, "alignment": "between types I and II, as the two conduction edges are nearly level"}, "standard_errors": {}, "definitions": {"valence_offset_eV": "The film's valence edge less the substrate's.", "conduction_offset_eV": "The film's conduction edge less the substrate's.", "work_of_separation_J_per_m2": "The energy to part the interface into two relaxed slabs, with the film still strained.", "shortest_distance_across_A": "The shortest distance between an atom of the substrate and one of the film.", "interface_dipole_eV": "How far joining raises the film's levels against the substrate's, from where a common vacuum level puts them."}, "search": ["the learned potential PET-MAD, with D3's dispersion, relaxed 32 placings, and has a work of separation of 0.97 J/m² for this one", "Se ends, before relaxing and in one cell of its face, in Se, Se at 0.9 Å, Se at 1.7 Å", "AlInN₂ ends, before relaxing and in one cell of its face, in InN, AlN at 1.0 Å, AlN at 2.7 Å", "AlInN₂'s indices are on its ordered cell's axes, and its (010) is the (10-10) face of its parent wurtzite"], "other_endings": [], "bonding": "shortest distance across 1.81 Å (N–Se, the film's atom first); contacts within 1.17 times their covalent radii and 0.7 Å of both atoms' shortest: N–Se 3.5 per nm² at 1.81–1.97 Å, In–Se 4.6 per nm² at 2.64–2.70 Å", "structure": {"cell_A": [[-8.624, 0.0, 0.0], [-4.312, -10.062, 0.0], [0.0, 0.0, 57.6]], "symbols": "Se Se Se Se Se Se Se Se Se Se Se Se Se Se Se Se Se Se Se Se Se Se Se Se Se Se Se Se Se Se Se Se Se Se Se Se Se Se Se Se Se Se Se Se Se Se Se Se Se Se Se Se Se Se Se Se Se Se Se Se Se Se Se Se Se Se Se Se Se Se Se Se In N Al N N Al N In In N Al N N Al N In In N Al N N Al N In In N Al N N Al N In In N Al N N Al N In In N Al N N Al N In In N Al N N Al N In In N Al N N Al N In In N Al N N Al N In In N Al N N Al N In In N Al N N Al N In In N Al N N Al N In In N Al N N Al N In In N Al N N Al N In In N Al N N Al N In In N Al N N Al N In In N Al N N Al N In In N Al N N Al N In In N Al N N Al N In In N Al N N Al N In", "substrate_atoms": 72, "positions_from_the_learned_potential_A": [[-6.02, -5.14, 6.76], [-7.44, -3.43, 7.54], [-6.0, -1.77, 8.46], [-8.17, -5.04, 10.64], [-5.29, -3.35, 11.49], [-8.13, -1.68, 12.34], [-5.98, -5.03, 14.37], [-7.45, -3.35, 15.22], [-5.98, -1.68, 16.07], [-8.13, -5.03, 18.11], [-5.29, -3.35, 18.96], [-8.13, -1.68, 19.81], [-5.98, -5.03, 21.84], [-7.42, -3.33, 22.58], [-6.02, -1.66, 23.54], [-7.75, -4.4, 25.92], [-5.57, -3.45, 26.67], [-6.98, -0.66, 27.96], [-10.33, -5.14, 6.76], [-3.13, -3.43, 7.54], [-1.69, -1.77, 8.46], [-3.86, -5.04, 10.64], [-9.61, -3.35, 11.49], [-3.82, -1.68, 12.34], [-10.29, -5.03, 14.37], [-3.14, -3.35, 15.22], [-1.66, -1.68, 16.07], [-3.82, -5.03, 18.11], [-9.61, -3.35, 18.96], [-3.82, -1.68, 19.81], [-10.29, -5.03, 21.84], [-3.15, -3.38, 22.67], [-1.75, -1.65, 23.57], [-3.98, -5.0, 25.85], [-9.14, -2.84, 26.92], [-3.67, -2.2, 28.27], [-1.71, -0.11, 6.76], [-7.44, -8.46, 7.54], [-6.0, -6.8, 8.46], [-3.86, -0.01, 10.64], [-5.29, -8.39, 11.49], [-8.13, -6.71, 12.34], [-1.66, 0.0, 14.37], [-7.45, -8.39, 15.22], [-5.98, -6.71, 16.07], [-3.82, 0.0, 18.11], [-5.29, -8.39, 18.96], [-8.13, -6.71, 19.81], [-1.66, 0.0, 21.84], [-7.44, -8.38, 22.67], [-6.06, -6.7, 23.6], [-3.63, -0.01, 26.04], [-5.96, -8.61, 26.49], [-7.51, -6.28, 28.23], [-6.02, -0.11, 6.76], [-11.75, -8.46, 7.54], [-10.32, -6.8, 8.46], [-8.17, -0.01, 10.64], [-9.61, -8.39, 11.49], [-3.82, -6.71, 12.34], [-5.98, 0.0, 14.37], [-11.76, -8.39, 15.22], [-10.29, -6.71, 16.07], [-8.13, 0.0, 18.11], [-9.61, -8.39, 18.96], [-3.82, -6.71, 19.81], [-5.98, 0.0, 21.84], [-11.73, -8.39, 22.71], [-10.3, -6.7, 23.55], [-4.43, -9.84, 25.34], [-9.7, -8.9, 27.15], [-3.79, -6.91, 27.19], [-3.97, -2.44, 50.7], [-2.61, -0.93, 50.84], [-1.03, -1.57, 50.03], [-8.43, -0.16, 49.79], [-1.53, -2.18, 48.27], [-2.75, -3.58, 48.05], [-5.23, -9.02, 47.22], [-2.36, -0.58, 47.15], [-4.07, -2.58, 45.13], [-2.63, -0.96, 45.04], [-1.02, -1.57, 44.16], [-8.43, -0.15, 44.01], [-1.53, -2.16, 42.46], [-2.75, -3.58, 42.31], [-5.22, -9.01, 41.43], [-2.35, -0.57, 41.34], [-4.07, -2.58, 39.33], [-2.63, -0.96, 39.23], [-1.02, -1.57, 38.36], [-8.43, -0.15, 38.21], [-1.53, -2.16, 36.66], [-2.75, -3.58, 36.5], [-5.22, -9.01, 35.63], [-2.35, -0.57, 35.54], [-4.09, -2.55, 33.54], [-2.61, -0.95, 33.43], [-0.99, -1.58, 32.54], [-8.39, -0.16, 32.39], [-1.56, -2.19, 30.87], [-2.77, -3.62, 30.81], [-5.21, -9.01, 29.86], [-2.26, -0.5, 29.79], [-7.42, -6.47, 50.7], [-6.06, -4.95, 50.84], [-4.48, -5.6, 50.03], [-3.26, -4.19, 49.79], [-4.98, -6.2, 48.27], [-6.2, -7.61, 48.05], [-4.36, -2.98, 47.22], [-5.81, -4.61, 47.15], [-7.52, -6.6, 45.13], [-6.08, -4.98, 45.04], [-4.47, -5.59, 44.16], [-3.25, -4.17, 44.01], [-4.98, -6.19, 42.46], [-6.2, -7.61, 42.31], [-4.36, -2.97, 41.43], [-5.8, -4.59, 41.34], [-7.52, -6.6, 39.33], [-6.08, -4.98, 39.23], [-4.47, -5.59, 38.36], [-3.25, -4.17, 38.21], [-4.98, -6.19, 36.66], [-6.2, -7.61, 36.5], [-4.36, -2.97, 35.63], [-5.8, -4.59, 35.54], [-7.5, -6.61, 33.55], [-6.1, -4.97, 33.43], [-4.5, -5.59, 32.57], [-3.29, -4.18, 32.49], [-4.96, -6.14, 30.83], [-6.11, -7.64, 30.71], [-4.37, -3.03, 29.87], [-5.88, -4.64, 29.6], [-6.56, -0.43, 50.7], [-9.51, -8.98, 50.84], [-7.93, -9.62, 50.03], [-6.71, -8.21, 49.79], [-4.12, -0.16, 48.27], [-5.33, -1.57, 48.05], [-7.81, -7.0, 47.22], [-9.26, -8.63, 47.15], [-6.66, -0.57, 45.13], [-9.53, -9.01, 45.04], [-7.92, -9.62, 44.16], [-6.7, -8.2, 44.01], [-4.12, -0.15, 42.46], [-5.34, -1.57, 42.31], [-7.81, -6.99, 41.43], [-9.25, -8.62, 41.34], [-6.66, -0.57, 39.33], [-9.53, -9.01, 39.23], [-7.92, -9.62, 38.36], [-6.7, -8.2, 38.21], [-4.12, -0.15, 36.66], [-5.34, -1.57, 36.5], [-7.81, -6.99, 35.63], [-9.25, -8.62, 35.54], [-6.66, -0.57, 33.53], [-9.54, -9.02, 33.44], [-7.91, -9.61, 32.58], [-6.69, -8.19, 32.43], [-4.1, -0.18, 30.88], [-5.33, -1.58, 30.7], [-7.81, -7.06, 29.98], [-9.25, -8.66, 29.79], [-10.0, -4.46, 50.7], [-8.65, -2.94, 50.84], [-7.07, -3.58, 50.03], [-5.84, -2.18, 49.79], [-7.57, -4.19, 48.27], [-8.78, -5.6, 48.05], [-6.95, -0.97, 47.22], [-8.39, -2.59, 47.15], [-10.11, -4.59, 45.13], [-8.67, -2.97, 45.04], [-7.06, -3.58, 44.16], [-5.84, -2.16, 44.01], [-7.57, -4.17, 42.46], [-8.78, -5.59, 42.31], [-6.94, -0.96, 41.43], [-8.39, -2.58, 41.34], [-10.11, -4.59, 39.33], [-8.67, -2.97, 39.23], [-7.06, -3.58, 38.36], [-5.84, -2.16, 38.21], [-7.57, -4.17, 36.66], [-8.78, -5.59, 36.5], [-6.94, -0.96, 35.63], [-8.39, -2.58, 35.54], [-10.11, -4.58, 33.55], [-8.66, -2.97, 33.44], [-7.07, -3.57, 32.53], [-5.85, -2.16, 32.39], [-7.58, -4.2, 30.84], [-8.8, -5.65, 30.82], [-6.87, -0.89, 29.77], [-8.9, -3.2, 29.49], [-4.83, -8.48, 50.7], [-3.47, -6.96, 50.84], [-10.52, -7.61, 50.03], [-9.29, -6.2, 49.79], [-11.02, -8.21, 48.27], [-12.23, -9.62, 48.05], [-10.4, -4.99, 47.22], [-3.22, -6.62, 47.15], [-4.93, -8.62, 45.13], [-3.5, -6.99, 45.04], [-10.51, -7.61, 44.16], [-9.29, -6.19, 44.01], [-11.02, -8.2, 42.46], [-12.23, -9.62, 42.31], [-10.39, -4.98, 41.43], [-3.21, -6.6, 41.34], [-4.93, -8.62, 39.33], [-3.5, -6.99, 39.23], [-10.51, -7.61, 38.36], [-9.29, -6.19, 38.21], [-11.02, -8.2, 36.66], [-12.23, -9.62, 36.5], [-10.39, -4.98, 35.63], [-3.21, -6.6, 35.54], [-4.93, -8.65, 33.52], [-3.51, -7.0, 33.43], [-10.53, -7.62, 32.57], [-9.29, -6.22, 32.51], [-11.03, -8.16, 30.81], [-12.27, -9.59, 30.66], [-10.34, -4.93, 30.0], [-3.15, -6.48, 29.71]], "relaxed_positions_A": [[-6.02, -5.14, 6.76], [-7.44, -3.43, 7.54], [-6.0, -1.77, 8.46], [-8.17, -5.04, 10.64], [-5.29, -3.35, 11.49], [-8.13, -1.68, 12.34], [-5.98, -5.03, 14.37], [-7.45, -3.35, 15.22], [-5.98, -1.68, 16.07], [-8.13, -5.03, 18.11], [-5.29, -3.35, 18.96], [-8.13, -1.68, 19.81], [-5.98, -5.03, 21.84], [-7.41, -3.32, 22.6], [-5.98, -1.66, 23.55], [-7.76, -4.47, 25.82], [-5.6, -3.5, 26.54], [-6.91, -0.73, 27.98], [-10.33, -5.14, 6.76], [-3.13, -3.43, 7.54], [-1.69, -1.77, 8.46], [-3.86, -5.04, 10.64], [-9.61, -3.35, 11.49], [-3.82, -1.68, 12.34], [-10.29, -5.03, 14.37], [-3.14, -3.35, 15.22], [-1.66, -1.68, 16.07], [-3.82, -5.03, 18.11], [-9.61, -3.35, 18.96], [-3.82, -1.68, 19.81], [-10.29, -5.03, 21.84], [-3.18, -3.38, 22.64], [-1.78, -1.66, 23.56], [-3.96, -4.99, 25.75], [-9.14, -2.9, 26.84], [-3.72, -2.15, 28.2], [-1.71, -0.11, 6.76], [-7.44, -8.46, 7.54], [-6.0, -6.8, 8.46], [-3.86, -0.01, 10.64], [-5.29, -8.39, 11.49], [-8.13, -6.71, 12.34], [-1.66, 0.0, 14.37], [-7.45, -8.39, 15.22], [-5.98, -6.71, 16.07], [-3.82, 0.0, 18.11], [-5.29, -8.39, 18.96], [-8.13, -6.71, 19.81], [-1.66, 0.0, 21.84], [-7.46, -8.38, 22.64], [-6.06, -6.7, 23.58], [-3.61, 0.03, 26.02], [-5.92, -8.58, 26.58], [-7.51, -6.23, 28.18], [-6.02, -0.11, 6.76], [-11.75, -8.46, 7.54], [-10.32, -6.8, 8.46], [-8.17, -0.01, 10.64], [-9.61, -8.39, 11.49], [-3.82, -6.71, 12.34], [-5.98, 0.0, 14.37], [-11.76, -8.39, 15.22], [-10.29, -6.71, 16.07], [-8.13, 0.0, 18.11], [-9.61, -8.39, 18.96], [-3.82, -6.71, 19.81], [-5.98, 0.0, 21.84], [-11.73, -8.38, 22.73], [-10.28, -6.68, 23.56], [-4.43, -9.92, 25.52], [-9.71, -8.9, 27.12], [-3.76, -6.88, 27.15], [-3.97, -2.45, 50.69], [-2.62, -0.93, 50.83], [-1.03, -1.57, 50.02], [-8.43, -0.17, 49.78], [-1.54, -2.18, 48.26], [-2.75, -3.59, 48.05], [-5.23, -9.02, 47.22], [-2.36, -0.58, 47.14], [-4.08, -2.58, 45.12], [-2.64, -0.96, 45.03], [-1.03, -1.57, 44.16], [-8.43, -0.15, 44.0], [-1.53, -2.16, 42.45], [-2.75, -3.58, 42.3], [-5.22, -9.01, 41.43], [-2.35, -0.57, 41.34], [-4.08, -2.58, 39.32], [-2.64, -0.96, 39.23], [-1.03, -1.57, 38.35], [-8.43, -0.15, 38.2], [-1.53, -2.16, 36.65], [-2.75, -3.58, 36.5], [-5.22, -9.01, 35.62], [-2.35, -0.57, 35.53], [-4.09, -2.55, 33.53], [-2.61, -0.95, 33.42], [-1.0, -1.59, 32.52], [-8.4, -0.16, 32.37], [-1.57, -2.19, 30.85], [-2.78, -3.62, 30.78], [-5.23, -9.03, 29.82], [-2.29, -0.52, 29.75], [-7.42, -6.47, 50.69], [-6.06, -4.95, 50.83], [-4.48, -5.6, 50.02], [-3.26, -4.19, 49.78], [-4.99, -6.2, 48.26], [-6.2, -7.61, 48.05], [-4.37, -2.98, 47.22], [-5.81, -4.61, 47.14], [-7.53, -6.61, 45.12], [-6.09, -4.98, 45.03], [-4.48, -5.6, 44.16], [-3.26, -4.18, 44.0], [-4.98, -6.19, 42.45], [-6.2, -7.61, 42.3], [-4.36, -2.97, 41.43], [-5.8, -4.59, 41.34], [-7.53, -6.61, 39.32], [-6.09, -4.98, 39.23], [-4.48, -5.6, 38.35], [-3.26, -4.18, 38.2], [-4.98, -6.19, 36.65], [-6.2, -7.61, 36.5], [-4.36, -2.97, 35.62], [-5.8, -4.59, 35.53], [-7.5, -6.61, 33.53], [-6.1, -4.97, 33.42], [-4.51, -5.6, 32.55], [-3.3, -4.18, 32.47], [-4.97, -6.16, 30.81], [-6.13, -7.64, 30.68], [-4.38, -3.04, 29.84], [-5.88, -4.64, 29.59], [-6.56, -0.43, 50.69], [-9.51, -8.98, 50.83], [-7.93, -9.62, 50.02], [-6.71, -8.22, 49.78], [-4.12, -0.17, 48.26], [-5.34, -1.57, 48.05], [-7.82, -7.01, 47.22], [-9.26, -8.63, 47.14], [-6.66, -0.57, 45.12], [-9.54, -9.01, 45.03], [-7.93, -9.62, 44.16], [-6.71, -8.2, 44.0], [-4.12, -0.15, 42.45], [-5.34, -1.57, 42.3], [-7.81, -7.0, 41.43], [-9.25, -8.62, 41.34], [-6.66, -0.57, 39.32], [-9.54, -9.01, 39.23], [-7.93, -9.62, 38.35], [-6.71, -8.2, 38.2], [-4.12, -0.15, 36.65], [-5.34, -1.57, 36.5], [-7.81, -7.0, 35.62], [-9.25, -8.62, 35.53], [-6.67, -0.57, 33.51], [-9.54, -9.02, 33.42], [-7.92, -9.62, 32.56], [-6.7, -8.2, 32.4], [-4.12, -0.18, 30.87], [-5.33, -1.59, 30.69], [-7.81, -7.04, 29.95], [-9.24, -8.64, 29.77], [-10.01, -4.46, 50.69], [-8.65, -2.94, 50.83], [-7.07, -3.59, 50.02], [-5.85, -2.18, 49.78], [-7.57, -4.19, 48.26], [-8.79, -5.6, 48.05], [-6.95, -0.97, 47.22], [-8.4, -2.6, 47.14], [-10.11, -4.6, 45.12], [-8.67, -2.97, 45.03], [-7.06, -3.58, 44.16], [-5.84, -2.16, 44.0], [-7.57, -4.18, 42.45], [-8.79, -5.6, 42.3], [-6.95, -0.96, 41.43], [-8.39, -2.58, 41.34], [-10.11, -4.6, 39.32], [-8.67, -2.97, 39.23], [-7.06, -3.58, 38.35], [-5.84, -2.16, 38.2], [-7.57, -4.18, 36.65], [-8.79, -5.6, 36.5], [-6.95, -0.96, 35.62], [-8.39, -2.58, 35.53], [-10.12, -4.59, 33.52], [-8.67, -2.97, 33.42], [-7.08, -3.57, 32.51], [-5.85, -2.17, 32.38], [-7.59, -4.19, 30.82], [-8.8, -5.65, 30.8], [-6.9, -0.93, 29.78], [-8.91, -3.2, 29.46], [-4.84, -8.48, 50.69], [-3.48, -6.97, 50.83], [-10.52, -7.61, 50.02], [-9.3, -6.2, 49.78], [-11.02, -8.22, 48.26], [-12.24, -9.62, 48.05], [-10.4, -4.99, 47.22], [-3.22, -6.62, 47.14], [-4.94, -8.62, 45.12], [-3.5, -7.0, 45.03], [-10.51, -7.61, 44.16], [-9.29, -6.19, 44.0], [-11.02, -8.2, 42.45], [-12.24, -9.62, 42.3], [-10.4, -4.98, 41.43], [-3.22, -6.61, 41.34], [-4.94, -8.62, 39.32], [-3.5, -7.0, 39.23], [-10.51, -7.61, 38.35], [-9.29, -6.19, 38.2], [-11.02, -8.2, 36.65], [-12.24, -9.62, 36.5], [-10.4, -4.98, 35.62], [-3.22, -6.61, 35.53], [-4.94, -8.64, 33.51], [-3.52, -7.0, 33.42], [-10.54, -7.62, 32.55], [-9.3, -6.23, 32.48], [-11.04, -8.17, 30.8], [-12.28, -9.6, 30.64], [-10.34, -4.93, 29.98], [-3.15, -6.47, 29.71]], "largest_force_eV_per_A": 0.054}, "notes_on_the_results": {"warnings": ["The joined cell has rearranged, moving an atom of Se in Se by 1.7 Å, and another search could end elsewhere.", "The crystals have begun to react or mix, and the values include that. These atoms have lost at least half of their shortest bonds to their own crystal, and are bonded to the other: 2 Se of Se (from Se to N) and 1 Se of Se (from Se to In)."]}, "run_times": ["structure search with the learned potential PET-MAD and D3 (232 atoms): 794 s on 16 vCPUs (AMD EPYC).", "r²SCAN+rVV10 potentials and edges of a bulk crystal in our DFT code, 2 runs (3 to 8 atoms): 5 to 14 s each on 16 vCPUs (AMD EPYC, Intel Xeon).", "HSE06 band edges of a bulk crystal in our DFT code, 2 runs (3 to 8 atoms): 9 to 12 s each on 16 vCPUs (AMD EPYC).", "r²SCAN+rVV10 relaxation of a slab in our DFT code, 3 runs (72 to 232 atoms): 38 to 672 s each on 16 vCPUs (AMD EPYC).", "r²SCAN+rVV10 single point of a slab in our DFT code, 3 runs (72 to 232 atoms): 39 to 605 s each on 16 vCPUs (AMD EPYC, Intel Xeon)."]}